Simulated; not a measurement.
{"formula": "V3Mn8Ga", "space_group": "P3m1", "property": "Bader charges", "method": {"name": "r²SCAN, with Bader's analysis of the density", "program": "our DFT code", "known_error": "In our tests on over 100 crystals, our DFT code's and VASP's mean charges of an element differed by 0.01 e in the median, and by about 0.3 e at most, in perchlorates, where our DFT code's match a calculation with all the electrons."}, "notes": ["Sites are numbered by element in the order of the structure's list, and are given only where an element's atoms differ by 0.05 e or more.", "A Bader charge is not an oxidation state: in a salt it's usually smaller, and in an alloy it also counts how the atoms share the space.", "Our own script averages the atoms' charges, and gives any maximum of the density on a bond between two like atoms of a non-metal or metalloid to those atoms.", "Electrons between the atoms, as in an electride, count as an atom's unless the density has a maximum there.", "The remaining notes are on the crystal's structure and ground state.", "r²SCAN can give a metal moments that are too large, or that the real one lacks, and can choose the wrong order."], "values": {"mean_charges_e": {"V": 0.82, "Mn": -0.29, "Ga": -0.17}, "charges_of_unlike_sites_e": {"Mn1": -0.22, "Mn2": -0.11, "Mn3": -0.34, "Mn4": -0.31}, "mean_basin_volumes_Å3": {"V": 12.1, "Mn": 13.4, "Ga": 15.6}}, "structure": {"cell": {"a": 4.916, "c": 7.606}, "sites": [["V", "1a", 0, 0, 0], ["V", "1a", 0, 0, 0.385], ["V", "1b", "1/3", "2/3", 0.5098], ["Mn", "1c", "2/3", "1/3", 0.4337], ["Mn", "1c", "2/3", "1/3", 0.9385], ["Mn", "3d", 0.4933, 0.5067, 0.1892], ["Mn", "3d", 0.8388, 0.1612, 0.686], ["Ga", "1b", "1/3", "2/3", 0.8759]], "relaxed_in": "r²SCAN", "starting_structure": "a guess, made by putting other elements into a structure that a learned potential had relaxed, and scaling its cell"}, "ground_state": {"method": "r²SCAN", "program": "our DFT code", "energy_above_hull_meV_per_atom": 261, "magnetic_order": "ferrimagnetic"}, "run_times": {"this_property": ["Our DFT code, r²SCAN single point with Bader charges (12 atoms, 700 k-points, spin-polarised): 81 s on 16 vCPUs (Intel Xeon)."]}}